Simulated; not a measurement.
{"formula": "BaIr2GaSi", "space_group": "P4/nmm", "property": "orbital make-up of the electronic states", "method": {"name": "r²SCAN, with Löwdin's projections of the states", "program": "our DFT code", "known_error": "In our tests on 61 crystals, our DFT code and VASP agreed within 0.05 eV on a centre and 1 point on a share nine times in ten, but another choice of orbitals often changes a share by 10 to 60% of itself, and typically moves a centre by 0.1 eV, or by 0.3 for an early metal's d and 0.7 for a metal's p."}, "notes": ["Our DFT code projects the states on free atoms' orbitals, made orthogonal by Löwdin's method, and our own script averages over energy, so counts and shares are approximate.", "A shell's centre is the mean energy of the middle 80% of its filled states, over all its element's atoms, and its marks are the means around their 10% and 90% points. Its count includes its share of the bonds, so a formally empty shell has one too.", "Energies are from the Fermi level, and states are counted down to −12 eV, or −17 for Ba 5p, Ga 4s, Ga 4p and Si 3p. A shell may have gaps between its marks, so its centre is a mean and needn't be a level. Weight in a distant band can pull a mark far out, and the centre too.", "Densities of states are of both spins, and are converged to about 5%, except beside narrow peaks and in dips. Those at the Fermi level are averaged over about 0.1 eV, so beside a steep edge they take in its tail.", "The rest of the states lies in shells that aren't named, such as most elements' outer s, or in no orbital, as between the atoms. Most metals' empty p shells aren't projected on, so their neighbours' counts and shares take in part of that weight.", "The empty d shell of Ba is projected on for the shares, and not for the counts.", "The d shell of Ba is wide enough to take in part of the neighbours' states, so its weight at the Fermi level can be too high.", "These states are calculated without spin–orbit coupling, which would split Ba 5p and Ir 5d."], "values": {"filled_shells": {"Ba 5p": {"electrons_per_atom": 5.9, "centre_eV": -13.04, "lower_mark_eV": -13.4, "upper_mark_eV": -10.5}, "Ir 5d": {"electrons_per_atom": 8.2, "centre_eV": -2.92, "lower_mark_eV": -5.2, "upper_mark_eV": -1.5}, "Ga 4s": {"electrons_per_atom": 1.3, "centre_eV": -6.73, "lower_mark_eV": -9.2, "upper_mark_eV": -1.9}, "Ga 4p": {"electrons_per_atom": 2.0, "centre_eV": -3.97, "lower_mark_eV": -9.2, "upper_mark_eV": -1.2}, "Si 3p": {"electrons_per_atom": 2.9, "centre_eV": -4.07, "lower_mark_eV": -7.2, "upper_mark_eV": -1.2}}, "states_at_the_fermi_level_per_eV_per_atom": 0.33, "mean_states_per_eV_per_atom_in_ranges_from_the_fermi_level": {"−1.5 to 0 eV": 0.41, "−0.3 to 0 eV": 0.32, "0 to 0.3 eV": 0.4, "0 to 1.5 eV": 0.56}, "shares_at_the_fermi_level_percent": {"Ir 5d": 38, "Ba 5d": 19, "Ga 4p": 12, "Si 3p": 12, "Ga 4s": 5, "the rest": 15}, "states_at_the_fermi_level_per_eV_per_atom_of_its_element": {"Ba 5d": 0.31, "Ir 5d": 0.31, "Ga 4s": 0.079, "Ga 4p": 0.2, "Si 3p": 0.19}}, "structure": {"origin_choice": 2, "cell": {"a": 4.255, "c": 10.585}, "sites": [["Ba", "2c", 0.25, 0.25, 0.2518], ["Ir", "2a", 0.75, 0.25, 0], ["Ir", "2c", 0.25, 0.25, 0.6383], ["Ga", "2b", 0.75, 0.25, 0.5], ["Si", "2c", 0.25, 0.25, 0.8859]], "relaxed_in": "r²SCAN", "starting_structure": "a guess, made by putting other elements into a known structure and scaling its cell"}, "ground_state": {"method": "r²SCAN", "program": "our DFT code", "energy_above_hull_meV_per_atom": 115, "magnetic_order": "none"}, "notes_on_the_results": {"notes": ["Within 1.5 eV of the Fermi level the density of states, per eV and atom and averaged over about 0.1 eV, is highest (0.83) at +0.75 eV. Within 1.5 eV of the Fermi level it is lowest (0.32) at −0.20 eV."]}, "run_times": {"this_property": ["Our DFT code, r²SCAN single point with density of states, 2 runs (10 atoms, 256 k-points, 1,792-point k-mesh for the density of states): 19 to 21 s each on 16 vCPUs (AMD EPYC).", "Of these, the runs added for the analysis of the shells (methods run: r²SCAN) used 5.1 vCPU-minutes.", "Of these, the runs added for the analysis of the Fermi level (methods run: r²SCAN) used 5.6 vCPU-minutes.", "A calculation may also rest on runs that weren't added for it."]}}